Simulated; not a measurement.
{"formula": "Fr2RbLaF6", "space_group": "Fm-3m", "property": "effective masses", "method": {"name": "r²SCAN without spin–orbit coupling or phonons, as the bare bands' conductivity masses, averaged over each edge's carriers at 300 K", "program": "The DFT code and BoltzTraP2 26.3.1", "known_error": "In our tests against HSE06 with spin–orbit coupling, r²SCAN's mean masses were 8% off for the electrons of 12 semiconductors and 13% off for the holes of nine, which were mostly too light."}, "notes": ["The distance to the next band is the least at one k-point, among the states within 0.1 eV of the edge.", "Spin–orbit coupling on its heavy atoms can change the masses markedly.", "Spin–orbit coupling splits a degenerate valence top, and in our tests on nine cubic crystals made the holes' density-of-states mass 1.8 times lighter.", "The remaining notes are on the crystal's structure and ground state.", "Nearly all the compounds of Fr from which the hull is built are copies of like elements' compounds, so a missing competing phase is likelier than usual.", "The gap of a halide in r²SCAN is typically 25 to 35% too narrow, by our tests."], "values": {"electron_mass_mₑ": 0.45, "electron_density_of_states_mass_mₑ": 0.44, "effective_density_of_conduction_states_at_300_K_per_cm3": 7.4e+18, "conduction_bottom_at": "Γ", "distance_to_the_next_conduction_band_eV": 1.33, "hole_mass_mₑ": 2.1, "hole_density_of_states_mass_mₑ": 24, "effective_density_of_valence_states_at_300_K_per_cm3": 2.9e+21, "valence_top_at": "Γ", "distance_to_the_next_valence_band_eV": 0.0}, "structure": {"cell": {"a": 9.98}, "sites": [["Fr", "8c", 0.25, 0.25, 0.25], ["Rb", "4a", 0, 0, 0], ["La", "4b", 0.5, 0.5, 0.5], ["F", "24e", 0.2681, 0, 0]], "relaxed_in": "r²SCAN", "starting_structure": "a guess, made by putting other elements into another crystal's structure, with its cell estimated from like compounds, by learned potentials and a fit to DFT's volumes"}, "ground_state": {"method": "r²SCAN", "program": "dft", "energy_above_hull_meV_per_atom": 32, "magnetic_order": "none"}, "notes_on_the_results": {"notes": ["Three bands meet at the valence top, to within 5 meV."]}, "run_times": {"this_property": ["r²SCAN single point with band energies, 3 runs (10 atoms, 4×4×4 k-mesh): from 10 s (bands at 1 k-point) to 30 s (bands at 84 k-points) on 4 vCPUs (Intel Xeon), summing to 53 s.", "r²SCAN single point with band energies, 4 runs (10 atoms, 4×4×4 k-mesh): from 9 s (bands at 320 k-points) to 18 s (bands at 241 k-points) on 16 vCPUs, summing to 59 s.", "BoltzTraP2, band interpolation and Boltzmann transport (10 atoms, 7 bands, 577 irreducible k-points): 12 s on 4 vCPUs (Intel Xeon).", "Together these used 20 vCPU-minutes."]}}